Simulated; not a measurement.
{"series": "Wet etching of Si(OSiH₃)F₂–OSiH₃ by water", "what_changes": "the number of explicit waters", "about": "These values are gathered from the members' own records, and the series may have further members that aren't given here. A pair of members is compared in the methods that have both. The methods disagree on it if two put it in opposite orders, each by more than any stated margin, and it's otherwise too close to tell if one is within that margin. Signs are counted likewise. A percentage is null where the mean size is within the margin. Agreement between methods doesn't show that they're right.", "quantities": [{"quantity": "the free-energy barrier at 25 °C, in kJ/mol, as the largest rise from the separate reactants, their complex or an intermediate", "methods_and_checks": ["Each cluster is a free molecule, whose name gives the bond that breaks after a dash, or as atoms 1 and 2 of its SMILES, and one step's rate isn't a film's etch rate. The functionals' values are def2-TZVPD single points by PySCF 2.15.1, in SMD water unless another continuum is named, on B3LYP-D4's structures, which a learned potential proposed, and with B3LYP-D4's vibrations. Any CCSD(T) is Psi4 1.11's DLPNO, with MP2's correction to the basis limit and ωB97M-V's solvation. The separate reactants are the cluster alone, and the etchant with its waters, each at 1 mol/L but for water, which is pure. Every method's barrier is along the path whose top is the lowest found by ωB97M-V, though it may start from a minimum beside that path, and every method's highest free energy is on that same path, which needn't be the lowest by the other methods. These calculations missed their check against measurements. ωB97M-V's barriers are 13 kJ/mol (17%) off on average for molecules in water, and order 49 of 53 clearly different pairs rightly, but its differences are about as far off as the measured ones are large. Against films' etch rates it's 27 kJ/mol (30%) off for Si, Ge and their compounds, and 44 (54%) too low for metals' oxides. It orders only 24 of 35 clear pairs of films rightly, and wrongly makes nitride faster than silica in dilute HF, and Ge slower than Si in H₂O₂."], "members": [{"member": "no further water molecules", "note": "Direct.", "ωB97M-V": 126.0, "PBE0-D3(BJ)": 123.1, "r²SCAN-D4": 117.3, "LC-ωPBE-D3(BJ)": 124.4, "CCSD(T)": 138.8, "ωB97M-V in C-PCM": 127.1}, {"member": "1 further water molecule", "note": "Associative.", "ωB97M-V": 71.4, "PBE0-D3(BJ)": 70.8, "r²SCAN-D4": 60.3, "LC-ωPBE-D3(BJ)": 71.4, "CCSD(T)": 84.6, "ωB97M-V in C-PCM": 78.2}, {"member": "2 further water molecules", "note": "Associative.", "ωB97M-V": 59.1, "PBE0-D3(BJ)": 58.1, "r²SCAN-D4": 48.8, "LC-ωPBE-D3(BJ)": 59.2, "CCSD(T)": 71.7, "ωB97M-V in C-PCM": 63.9}, {"member": "3 further water molecules", "note": "Associative.", "ωB97M-V": 43.2, "PBE0-D3(BJ)": 48.3, "r²SCAN-D4": 41.7, "CCSD(T)": 56.7, "ωB97M-V in C-PCM": 48.6}, {"member": "4 further water molecules", "note": "Associative.", "ωB97M-V": 45.3, "PBE0-D3(BJ)": 50.3, "r²SCAN-D4": 42.5, "LC-ωPBE-D3(BJ)": 50.2, "ωB97M-V in C-PCM": 55.1}, {"member": "6 further water molecules", "note": "Associative.", "ωB97M-V": 43.3, "PBE0-D3(BJ)": 45.1, "r²SCAN-D4": 39.1, "LC-ωPBE-D3(BJ)": 45.3, "ωB97M-V in C-PCM": 48.3}]}, {"quantity": "the path's highest free energy above the separate reactants at 25 °C, in kJ/mol", "methods_and_checks": ["Each cluster is a free molecule, whose name gives the bond that breaks after a dash, or as atoms 1 and 2 of its SMILES, and one step's rate isn't a film's etch rate. The functionals' values are def2-TZVPD single points by PySCF 2.15.1, in SMD water unless another continuum is named, on B3LYP-D4's structures, which a learned potential proposed, and with B3LYP-D4's vibrations. Any CCSD(T) is Psi4 1.11's DLPNO, with MP2's correction to the basis limit and ωB97M-V's solvation. The separate reactants are the cluster alone, and the etchant with its waters, each at 1 mol/L but for water, which is pure. Every method's barrier is along the path whose top is the lowest found by ωB97M-V, though it may start from a minimum beside that path, and every method's highest free energy is on that same path, which needn't be the lowest by the other methods. These calculations missed their check against measurements. ωB97M-V's barriers are 13 kJ/mol (17%) off on average for molecules in water, and order 49 of 53 clearly different pairs rightly, but its differences are about as far off as the measured ones are large. Against films' etch rates it's 27 kJ/mol (30%) off for Si, Ge and their compounds, and 44 (54%) too low for metals' oxides. It orders only 24 of 35 clear pairs of films rightly, and wrongly makes nitride faster than silica in dilute HF, and Ge slower than Si in H₂O₂."], "members": [{"member": "no further water molecules", "ωB97M-V": 126.0, "PBE0-D3(BJ)": 123.1, "r²SCAN-D4": 117.3, "LC-ωPBE-D3(BJ)": 124.4, "CCSD(T)": 138.8, "ωB97M-V in C-PCM": 127.1}, {"member": "1 further water molecule", "ωB97M-V": 71.4, "PBE0-D3(BJ)": 70.8, "r²SCAN-D4": 60.3, "LC-ωPBE-D3(BJ)": 71.4, "CCSD(T)": 84.6, "ωB97M-V in C-PCM": 78.2}, {"member": "2 further water molecules", "ωB97M-V": 59.1, "PBE0-D3(BJ)": 58.1, "r²SCAN-D4": 48.8, "LC-ωPBE-D3(BJ)": 59.2, "CCSD(T)": 71.7, "ωB97M-V in C-PCM": 63.9}, {"member": "3 further water molecules", "ωB97M-V": 43.2, "PBE0-D3(BJ)": 48.3, "r²SCAN-D4": 41.7, "CCSD(T)": 56.7, "ωB97M-V in C-PCM": 48.6}, {"member": "4 further water molecules", "ωB97M-V": 45.3, "PBE0-D3(BJ)": 50.3, "r²SCAN-D4": 42.5, "LC-ωPBE-D3(BJ)": 50.2, "ωB97M-V in C-PCM": 55.1}, {"member": "6 further water molecules", "ωB97M-V": 43.3, "PBE0-D3(BJ)": 45.1, "r²SCAN-D4": 39.1, "LC-ωPBE-D3(BJ)": 45.3, "ωB97M-V in C-PCM": 48.3}]}]}